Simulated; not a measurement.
{"material": "P6₃/mmc InGaO₃(10-12) on Fm-3m RbBr(100)", "family": "junctions of semiconductors and insulators", "design": {"substrate": "RbBr", "film": "InGaO3", "fit": 1}, "method": "One abrupt interface between two stoichiometric slabs in vacuum, at 0 K, with the film strained to the substrate. Indices are on the axes of each space group's standard setting. Each crystal was relaxed beforehand in r²SCAN+rVV10 in VASP. The learned potential PET-MAD ranked its faces and endings, and with D3 chose the arrangement, and but for magnetic metals and some other magnets set the film's thinning and inner displacements and each slab's far face, which DFT holds as they are. r²SCAN+rVV10 in our DFT code (PAW, 480 eV, dipole correction) relaxed up to 6 Å on each side of the interface, and the same atoms of each slab alone, for up to three pairs of endings. The values are those of the pair with the highest work of separation less the cost of its two cuts, which is the potential's less what the bare slabs gain in DFT. Band edges are those of the unstrained bulk crystals in HSE06, plus any spin–orbit shift from r²SCAN in VASP, lined up by the atoms' potentials in each slab's middle, and followed to the interface along any field there.", "check_against_measurements": {"summary": "The valence offsets were compared with published measurements on 103 pairs, whatever face was measured, and the conduction offsets on 40, many of them derived from measured gaps. They were 0.91 and 0.93 eV off (root mean square). Half of the valence offsets were within 0.38 eV, but 19 missed by over 1 eV, and the worst by 3.9 eV. Sorted afterwards, those with a face that is said to be made neutral by a partly filled plane, or with a warning of a field, did no better than predicting no change, and those with a gap of over 6 eV were about 1.2 eV off. The work and the dipole are unchecked. About a fifth of the library was added after this comparison: most of its magnets, ordered alloys and semimetals, every crystal of over 24 atoms, and those with Pr, Nd or a noble gas.", "properties": {"valence offset": {"bar": "missed, with a mean error in a change of 0.92 eV, against a bar of 0.35 and 1.76 for predicting no change", "least_change_taken_as_resolved": "0.95 eV"}, "conduction offset": {"bar": "missed, with a mean error in a change of 0.70 eV, against a bar of 0.35 and 1.42 for predicting no change", "least_change_taken_as_resolved": "0.95 eV"}}}, "known_limit": "Our DFT code often warns that a k-mesh, which is shifted off Γ, lacks the crystal's symmetry. For 107 bulk crystals with that warning, the HSE06 gaps were within 0.1 eV of VASP's. Its effect on the slabs is untested.", "warnings": ["Nothing tests how far the two crystals would react in time, or whether this interface could be grown. Other faces, endings or oxygen contents can give very different values."], "caution": "Some of these results are doubtful; see the notes after them.", "substrate": {"formula": "RbBr", "space_group": "Fm-3m", "lattice_lengths_A": [6.857, 6.857, 6.857], "face": "(100)", "cells_in_the_ending": 1, "outer_planes_before_relaxing": "RbBr, RbBr at 3.4 Å", "on_the_relaxed_bare_face": "each element's outermost atom lies at a depth of 0.0 Å for Br and 0.0 Å for Rb", "hse06_gap_eV": 5.36, "r2scan_rvv10_gap_without_spin_orbit_coupling_eV": 4.85, "spin_orbit_coupling_included": true, "bare_ionisation_energy_eV": 6.39, "bare_electron_affinity_eV": 1.02}, "film": {"formula": "InGaO3", "space_group": "P6_3/mmc", "lattice_lengths_A": [3.322, 3.322, 12.027], "face": "(10-12)", "cells_in_the_ending": 1, "outer_planes_before_relaxing": "O₂, GaO at 0.9 Å, In₂ at 1.3 Å, GaO at 1.7 Å (the cut goes through a plane of O₄, and leaves it partly filled, with O₂)", "on_the_relaxed_bare_face": "each element's outermost atom lies at a depth of 0.0 Å for O, 1.0 Å for In and 1.1 Å for Ga", "note": "The lattice lengths are the unstrained crystal's, and the bare levels the strained film's.", "hse06_gap_eV": 3.3, "r2scan_rvv10_gap_without_spin_orbit_coupling_eV": 2.19, "spin_orbit_coupling_included": true, "bare_ionisation_energy_eV": 8.83, "bare_electron_affinity_eV": 5.53}, "fit": "2 cells of InGaO₃(10-12) on 4 of RbBr(100), with [1-210] along [001], in 94.0 Å² and 188 atoms; the film is strained by +3.2% and +2.9% in the plane and −2.6% along its normal", "values": {"valence_offset_eV": -1.47, "conduction_offset_eV": -3.53, "work_of_separation_J_per_m2": 0.39, "shortest_distance_across_A": 2.72, "interface_dipole_eV": 0.98, "alignment": "staggered (type II), with the lower conduction edge in InGaO₃ and the higher valence edge in RbBr"}, "standard_errors": {}, "definitions": {"valence_offset_eV": "The film's valence edge less the substrate's.", "conduction_offset_eV": "The film's conduction edge less the substrate's.", "work_of_separation_J_per_m2": "The energy to part the interface into two relaxed slabs, with the film still strained.", "shortest_distance_across_A": "The shortest distance between an atom of the substrate and one of the film.", "interface_dipole_eV": "How far joining raises the film's levels against the substrate's, from where a common vacuum level puts them."}, "search": ["the learned potential PET-MAD, with D3's dispersion, relaxed 32 placings, and has a work of separation of 0.45 J/m² for this one", "RbBr ends, before relaxing and in one cell of its face, in RbBr, RbBr at 3.4 Å", "InGaO₃ ends, before relaxing and in one cell of its face, in O₂, GaO at 0.9 Å, In₂ at 1.3 Å, GaO at 1.7 Å (the cut goes through a plane of O₄, and leaves it partly filled, with O₂)"], "other_endings": [], "bonding": "shortest distance across 2.72 Å (In–Br, the film's atom first); contacts within 1.17 times their covalent radii and 0.7 Å of both atoms' shortest: In–Br 1.1 per nm² at 2.72 Å, O–Rb 4.3 per nm² at 2.77–3.15 Å", "structure": {"cell_A": [[4.848, 4.848, 0.0], [-9.697, 9.697, 0.0], [0.0, 0.0, 50.4]], "symbols": "Rb Br Rb Br Rb Br Rb Br Rb Br Rb Br Rb Br Rb Br Rb Br Rb Br Rb Br Rb Br Rb Br Rb Br Rb Br Rb Br Rb Br Rb Br Rb Br Rb Br Rb Br Rb Br Rb Br Rb Br O O Ga O In In O Ga O O O O Ga O In In O Ga O O O O Ga O In In O Ga O O O O Ga O In In O Ga O O O O Ga O In In O Ga O O O O Ga O In In O Ga O O O O Ga O In In O Ga O O O O Ga O In In O Ga O O O O Ga O In In O Ga O O O O Ga O In In O Ga O O O O Ga O In In O Ga O O O O Ga O In In O Ga O O O O Ga O In In O Ga O O O O Ga O In In O Ga O O", "substrate_atoms": 48, "positions_from_the_learned_potential_A": [[-2.42, 7.27, 6.57], [-0.0, 9.7, 6.57], [-4.84, 4.86, 9.99], [-2.43, 7.27, 9.99], [-2.42, 7.27, 13.43], [-4.85, 4.85, 13.43], [-4.85, 4.85, 16.85], [-2.42, 7.27, 16.85], [-2.42, 7.31, 20.31], [-4.77, 4.82, 20.24], [-4.93, 5.06, 24.17], [-2.17, 7.33, 23.54], [-7.27, 7.27, 6.57], [-4.85, 9.7, 6.57], [-4.84, 9.71, 9.99], [-2.43, 12.12, 9.99], [-7.27, 7.27, 13.43], [-4.85, 9.7, 13.43], [-4.85, 9.7, 16.85], [-2.42, 12.12, 16.85], [-7.17, 7.29, 20.19], [-4.78, 9.76, 20.18], [-4.49, 9.81, 23.76], [-6.97, 7.53, 23.33], [2.42, 2.42, 6.57], [4.85, 4.85, 6.57], [-9.69, 9.71, 9.99], [2.42, 2.42, 9.99], [2.42, 2.42, 13.43], [0.0, 0.0, 13.43], [0.0, 0.0, 16.85], [-7.27, 12.12, 16.85], [-7.25, 12.07, 20.43], [4.81, 4.86, 20.31], [-9.42, 9.47, 23.89], [2.36, 2.46, 23.78], [-2.42, 2.42, 6.57], [-0.0, 4.85, 6.57], [0.01, 4.86, 9.99], [2.42, 7.27, 9.99], [-2.42, 2.42, 13.43], [0.0, 4.85, 13.43], [0.0, 4.85, 16.85], [2.42, 7.27, 16.85], [2.38, 7.22, 20.38], [-0.02, 4.78, 20.35], [-0.22, 4.74, 23.98], [2.67, 6.57, 24.78], [2.77, 6.07, 43.83], [-0.12, 8.99, 43.37], [-1.49, 7.94, 42.79], [-4.7, 11.14, 43.01], [1.3, 5.11, 42.81], [-2.64, 11.51, 42.4], [-2.83, 9.26, 42.23], [-5.8, 12.24, 41.95], [2.65, 3.79, 41.44], [-0.7, 7.14, 41.23], [-4.23, 13.09, 41.26], [2.11, 6.76, 41.3], [0.84, 8.03, 40.5], [-2.47, 11.33, 40.27], [3.32, 5.54, 40.08], [-2.68, 9.12, 40.02], [-0.51, 9.38, 39.68], [-3.77, 12.63, 39.49], [-5.06, 13.93, 38.81], [1.41, 7.45, 38.72], [-4.72, 11.16, 38.77], [-0.65, 2.24, 38.8], [-1.96, 3.55, 37.91], [-2.8, 9.22, 37.88], [3.04, 3.4, 37.51], [-0.6, 9.46, 37.51], [-3.25, 4.86, 37.14], [-4.09, 10.53, 37.11], [-5.37, 11.82, 36.27], [1.08, 5.36, 36.2], [-2.59, 11.45, 36.3], [3.86, 4.99, 36.22], [2.58, 6.28, 35.38], [-0.68, 9.53, 35.35], [-4.55, 13.41, 34.98], [-0.91, 7.35, 34.98], [1.29, 7.59, 34.61], [-1.98, 10.84, 34.58], [-3.25, 12.13, 33.75], [3.19, 5.67, 33.67], [-2.9, 9.34, 33.77], [-8.57, 10.15, 33.69], [-0.15, 1.74, 32.86], [-0.99, 7.42, 32.83], [-4.86, 11.29, 32.46], [1.21, 7.66, 32.46], [-1.45, 3.05, 32.09], [-2.29, 8.73, 32.06], [-3.6, 10.03, 31.17], [2.9, 3.56, 31.18], [-0.8, 9.66, 31.25], [-4.03, 12.89, 31.17], [4.36, 4.51, 30.44], [1.12, 7.74, 30.26], [-2.75, 11.59, 29.91], [0.91, 5.56, 29.94], [3.09, 5.78, 29.57], [-0.22, 9.1, 29.47], [-1.49, 10.4, 28.71], [-4.78, 13.65, 28.74], [-1.17, 7.6, 28.7], [-6.88, 8.46, 28.49], [-8.14, 9.72, 28.03], [0.95, 5.46, 27.72], [-3.14, 9.41, 27.25], [3.16, 5.72, 27.35], [0.49, 1.1, 26.94], [-0.34, 6.79, 27.17], [0.64, 8.27, 26.64], [-2.08, 10.7, 26.09], [0.34, 3.65, 43.83], [-2.55, 6.57, 43.37], [-3.92, 5.51, 42.79], [-7.13, 8.72, 43.01], [-1.12, 2.69, 42.81], [-5.07, 9.08, 42.4], [-5.25, 6.84, 42.23], [-8.22, 9.81, 41.95], [0.23, 1.36, 41.44], [-3.12, 4.71, 41.23], [-6.65, 10.67, 41.26], [-0.31, 4.34, 41.3], [-1.58, 5.6, 40.5], [-4.89, 8.91, 40.27], [0.9, 3.11, 40.08], [-5.11, 6.7, 40.02], [-2.94, 6.95, 39.68], [-6.19, 10.21, 39.49], [-7.49, 11.5, 38.81], [-1.01, 5.03, 38.72], [-7.14, 8.74, 38.77], [1.77, 4.66, 38.8], [0.47, 5.97, 37.91], [-5.22, 6.8, 37.88], [0.61, 0.98, 37.51], [-3.02, 7.04, 37.51], [-0.83, 7.28, 37.14], [-6.52, 8.11, 37.11], [-7.79, 9.4, 36.27], [-1.34, 2.94, 36.2], [-5.01, 9.03, 36.3], [1.43, 2.57, 36.22], [0.16, 3.86, 35.38], [-3.11, 7.11, 35.35], [-6.97, 10.98, 34.98], [-3.33, 4.92, 34.98], [-1.14, 5.17, 34.61], [-4.4, 8.42, 34.58], [-5.68, 9.71, 33.75], [0.77, 3.25, 33.67], [-5.32, 6.91, 33.77], [-6.15, 12.57, 33.69], [2.27, 4.17, 32.86], [-3.41, 4.99, 32.83], [-7.28, 8.87, 32.46], [-1.22, 5.23, 32.46], [0.98, 5.48, 32.09], [-4.71, 6.3, 32.06], [-6.02, 7.61, 31.17], [0.46, 1.13, 31.18], [-3.23, 7.24, 31.26], [-6.46, 10.47, 31.15], [1.95, 2.07, 30.48], [-1.29, 5.33, 30.27], [-5.15, 9.16, 29.9], [-1.53, 3.12, 29.95], [0.67, 3.36, 29.68], [-2.64, 6.67, 29.51], [-3.91, 7.94, 28.7], [-7.27, 11.28, 28.72], [-3.54, 5.17, 28.73], [-4.46, 10.87, 28.49], [-5.7, 12.15, 28.04], [-1.4, 3.07, 27.76], [-5.66, 7.07, 27.19], [0.86, 3.16, 27.56], [2.91, 3.57, 27.01], [-2.72, 4.35, 27.21], [-1.64, 5.66, 26.49], [-4.64, 8.5, 26.15]], "relaxed_positions_A": [[-2.42, 7.27, 6.57], [-0.0, 9.7, 6.57], [-4.84, 4.86, 9.99], [-2.43, 7.27, 9.99], [-2.42, 7.27, 13.43], [-4.85, 4.85, 13.43], [-4.85, 4.85, 16.85], [-2.42, 7.27, 16.85], [-2.41, 7.3, 20.27], [-4.76, 4.81, 20.34], [-4.95, 5.05, 24.06], [-2.2, 7.32, 23.55], [-7.27, 7.27, 6.57], [-4.85, 9.7, 6.57], [-4.84, 9.71, 9.99], [-2.43, 12.12, 9.99], [-7.27, 7.27, 13.43], [-4.85, 9.7, 13.43], [-4.85, 9.7, 16.85], [-2.42, 12.12, 16.85], [-7.17, 7.3, 20.19], [-4.77, 9.77, 20.23], [-4.51, 9.81, 23.75], [-7.02, 7.56, 23.4], [2.42, 2.42, 6.57], [4.85, 4.85, 6.57], [-9.69, 9.71, 9.99], [2.42, 2.42, 9.99], [2.42, 2.42, 13.43], [0.0, 0.0, 13.43], [0.0, 0.0, 16.85], [-7.27, 12.12, 16.85], [-7.25, 12.06, 20.39], [4.81, 4.86, 20.32], [-9.5, 9.5, 23.76], [2.32, 2.45, 23.87], [-2.42, 2.42, 6.57], [-0.0, 4.85, 6.57], [0.01, 4.86, 9.99], [2.42, 7.27, 9.99], [-2.42, 2.42, 13.43], [0.0, 4.85, 13.43], [0.0, 4.85, 16.85], [2.42, 7.27, 16.85], [2.38, 7.21, 20.25], [-0.02, 4.77, 20.39], [-0.24, 4.73, 23.86], [2.63, 6.58, 24.8], [2.78, 6.07, 43.81], [-0.11, 8.99, 43.36], [-1.48, 7.94, 42.78], [-4.69, 11.15, 42.99], [1.31, 5.12, 42.79], [-2.63, 11.51, 42.38], [-2.81, 9.27, 42.21], [-5.79, 12.24, 41.94], [2.66, 3.79, 41.43], [-0.68, 7.14, 41.22], [-4.22, 13.09, 41.25], [2.12, 6.76, 41.29], [0.85, 8.03, 40.48], [-2.46, 11.33, 40.25], [3.33, 5.54, 40.06], [-2.67, 9.12, 40.0], [-0.5, 9.38, 39.67], [-3.75, 12.63, 39.47], [-5.05, 13.93, 38.8], [1.42, 7.46, 38.71], [-4.71, 11.16, 38.75], [-0.64, 2.24, 38.78], [-1.95, 3.55, 37.9], [-2.79, 9.22, 37.87], [3.05, 3.4, 37.5], [-0.59, 9.46, 37.49], [-3.24, 4.86, 37.13], [-4.08, 10.54, 37.1], [-5.36, 11.82, 36.26], [1.09, 5.36, 36.18], [-2.58, 11.46, 36.28], [3.87, 4.99, 36.2], [2.59, 6.28, 35.37], [-0.67, 9.53, 35.34], [-4.54, 13.41, 34.97], [-0.9, 7.35, 34.97], [1.3, 7.59, 34.6], [-1.97, 10.84, 34.57], [-3.24, 12.13, 33.73], [3.2, 5.67, 33.65], [-2.89, 9.34, 33.76], [-8.56, 10.15, 33.68], [-0.14, 1.74, 32.84], [-0.98, 7.42, 32.81], [-4.85, 11.3, 32.44], [1.22, 7.66, 32.44], [-1.44, 3.05, 32.07], [-2.28, 8.73, 32.04], [-3.59, 10.03, 31.16], [2.9, 3.56, 31.17], [-0.79, 9.66, 31.24], [-4.03, 12.9, 31.17], [4.36, 4.52, 30.42], [1.13, 7.75, 30.25], [-2.75, 11.61, 29.88], [0.91, 5.56, 29.92], [3.1, 5.78, 29.55], [-0.21, 9.12, 29.46], [-1.46, 10.42, 28.72], [-4.75, 13.63, 28.74], [-1.16, 7.61, 28.7], [-6.88, 8.45, 28.46], [-8.14, 9.72, 28.01], [0.95, 5.48, 27.71], [-3.15, 9.35, 27.24], [3.15, 5.74, 27.33], [0.47, 1.12, 26.98], [-0.34, 6.81, 27.16], [0.63, 8.3, 26.65], [-2.07, 10.61, 26.08], [0.36, 3.65, 43.81], [-2.54, 6.57, 43.36], [-3.9, 5.51, 42.78], [-7.12, 8.72, 42.99], [-1.11, 2.69, 42.79], [-5.05, 9.08, 42.38], [-5.24, 6.84, 42.21], [-8.21, 9.82, 41.94], [0.24, 1.36, 41.43], [-3.11, 4.72, 41.22], [-6.64, 10.67, 41.25], [-0.3, 4.34, 41.29], [-1.57, 5.6, 40.48], [-4.88, 8.91, 40.25], [0.91, 3.12, 40.06], [-5.1, 6.7, 40.0], [-2.93, 6.95, 39.67], [-6.18, 10.21, 39.47], [-7.48, 11.51, 38.8], [-1.0, 5.03, 38.71], [-7.13, 8.74, 38.75], [1.78, 4.67, 38.78], [0.48, 5.97, 37.9], [-5.21, 6.8, 37.87], [0.62, 0.98, 37.5], [-3.01, 7.04, 37.49], [-0.82, 7.28, 37.13], [-6.51, 8.11, 37.1], [-7.78, 9.4, 36.26], [-1.33, 2.94, 36.18], [-5.0, 9.03, 36.28], [1.45, 2.57, 36.2], [0.17, 3.86, 35.37], [-3.09, 7.11, 35.34], [-6.96, 10.99, 34.97], [-3.32, 4.93, 34.97], [-1.13, 5.17, 34.6], [-4.39, 8.42, 34.57], [-5.67, 9.71, 33.73], [0.78, 3.25, 33.65], [-5.31, 6.92, 33.76], [-6.14, 12.58, 33.68], [2.28, 4.17, 32.84], [-3.4, 4.99, 32.81], [-7.27, 8.87, 32.44], [-1.21, 5.23, 32.44], [0.99, 5.48, 32.07], [-4.7, 6.31, 32.04], [-6.01, 7.61, 31.16], [0.46, 1.13, 31.17], [-3.21, 7.24, 31.27], [-6.45, 10.47, 31.15], [1.95, 2.08, 30.46], [-1.27, 5.34, 30.27], [-5.16, 9.17, 29.87], [-1.52, 3.13, 29.93], [0.68, 3.36, 29.65], [-2.63, 6.68, 29.51], [-3.88, 7.95, 28.73], [-7.25, 11.25, 28.72], [-3.53, 5.18, 28.74], [-4.45, 10.86, 28.47], [-5.7, 12.15, 28.03], [-1.4, 3.09, 27.75], [-5.69, 7.02, 27.15], [0.85, 3.19, 27.52], [2.9, 3.59, 27.05], [-2.72, 4.37, 27.2], [-1.65, 5.7, 26.5], [-4.64, 8.43, 26.15]], "largest_force_eV_per_A": 0.076}, "notes_on_the_results": {"warnings": ["Alone, the slab of InGaO₃ has states deep in its gap, as a face that isn't fully reconstructed does. Its bare levels, the dipole and the work may therefore be far from a real surface's, and so may the line-up where the crystals hardly bond.", "The joined cell has rearranged, moving an atom of Br in RbBr by 1.3 Å, and another search could end elsewhere."]}, "run_times": ["structure search with the learned potential PET-MAD and D3 (188 atoms): 524 s on 16 vCPUs (AMD EPYC).", "r²SCAN+rVV10 potentials and edges of a bulk crystal in our DFT code, 2 runs (2 to 10 atoms): 4 to 6 s each on 16 vCPUs (AMD EPYC).", "HSE06 band edges of a bulk crystal in our DFT code, 2 runs (2 to 10 atoms): 5 to 8 s each on 16 vCPUs (AMD EPYC).", "r²SCAN+rVV10 relaxation of a slab in our DFT code, 3 runs (48 to 188 atoms): 39 to 553 s each on 16 vCPUs (Intel Xeon).", "r²SCAN+rVV10 single point of a slab in our DFT code, 3 runs (48 to 188 atoms): 37 to 309 s each on 16 vCPUs (Intel Xeon)."]}